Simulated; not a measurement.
{"series": "Pairs of an interstitial N with a defect on a site of Ga in wurtzite GaN, at the charge +1", "what_changes": "the partner", "about": "These values are gathered from the members' own records, and the series may have further members that aren't given here. A pair of members is compared in the methods that have both. The methods disagree on it if two put it in opposite orders, each by more than any stated margin, and it's otherwise too close to tell if one is within that margin. Signs are counted likewise. A percentage is null where the mean size is within the margin. Agreement between methods doesn't show that they're right.", "quantities": [{"quantity": "the relaxation volume with the Fermi level tied to the conduction band's edge, in Å³", "methods_and_checks": ["Plane-wave PAW DFT, from supercells' stresses, with each method on its own lattice. Against measurements, and as a share of their mean size, HSE06 missed the volumes of 12 dopants in Si, Ge, GaAs and diamond by 20% on average, the pressure shifts of 16 levels in Si, Ge, GaAs and InP by 19%, and the traceless dipoles of 6 defects in Si and diamond by 26%, with every clear sign right. Most of those levels' shifts are largely the band's own. No other host was checked, and so no oxide or nitride."], "members": [{"member": "Al on a site of Ga", "HSE06": 17.0, "DD-r²SCAN": 16.8, "r²SCAN": 16.8}, {"member": "B on a site of Ga", "HSE06": 5.9, "DD-r²SCAN": 5.9, "r²SCAN": 5.8}, {"member": "Fe on a site of Ga", "HSE06": 18.2, "DD-r²SCAN": 18.3, "r²SCAN": 17.0}, {"member": "Ge on a site of Ga", "HSE06": 17.5, "DD-r²SCAN": 17.2, "r²SCAN": 17.5}, {"member": "Mn on a site of Ga", "HSE06": 16.8, "DD-r²SCAN": 16.7, "r²SCAN": 16.3}, {"member": "Sc on a site of Ga", "HSE06": 23.5, "DD-r²SCAN": 23.2, "r²SCAN": 23.2}, {"member": "Si on a site of Ga", "HSE06": 13.3, "DD-r²SCAN": 13.2, "r²SCAN": 13.2}, {"member": "Sn on a site of Ga", "HSE06": 23.9, "DD-r²SCAN": 23.6, "r²SCAN": 24.1}], "agreement": {"margin": 0.7, "all methods": {"on_each_member's_sign": {"agree": 8, "disagree": 0}, "on_each_pair's_order": {"agree": 21, "disagree": 0, "too_close_to_tell": 7}}, "DD-r²SCAN against HSE06": {"on_each_member's_sign": {"agree": 8, "disagree": 0}, "on_each_pair's_order": {"agree": 23, "disagree": 0, "too_close_to_tell": 5}, "mean_difference": -0.15, "mean_absolute_difference_as_percent_of_the_mean_size": 1.0, "mean_absolute_difference_in_changes_between_members_as_percent_of_their_mean_size": 2.8}, "r²SCAN against HSE06": {"on_each_member's_sign": {"agree": 8, "disagree": 0}, "on_each_pair's_order": {"agree": 21, "disagree": 0, "too_close_to_tell": 7}, "mean_difference": -0.275, "mean_absolute_difference_as_percent_of_the_mean_size": 1.9, "mean_absolute_difference_in_changes_between_members_as_percent_of_their_mean_size": 7.2}}}]}